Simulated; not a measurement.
{"reaction": "PtH2(MeCp)(CH3) + SiH4 → PtH3(MeCp) + SiH3CH3", "what": "Exchange of ligands in the gas: CH3 on Pt changes places with H on the Si of SiH4.", "abbreviations": {"MeCp": "methylcyclopentadienyl, C6H7"}, "about": "One reaction of two uncharged molecules in the gas. The first is a precursor for atomic layer or chemical vapour deposition, a fragment of one or the product of its earlier exchanges, and the other a co-reactant, etchant, by-product or radical that it may meet. Such reactions run where doses overlap, and are only analogues of those on a surface. The reaction was listed by rule, so the same pair may react faster in another way, and its molecules may never have been made. Each is taken as a monomer, though some, such as BH3 and many of Al's, dimerise. Formulas show which atoms are joined, and no multiple bonds.", "method": {"program": "PySCF 2.15.1, in Gaussian basis sets with density fitting. Elements beyond Kr have scalar-relativistic core potentials, and lighter ones no relativity.", "search": "The learned potential OrbMol-v2 searched each molecule's shapes, conformers and spins. It sought the path from random guesses with the bonds half made, and by drawing the free molecules together, and followed each saddle down on both sides. Isomers of one complex are taken to interconvert freely.", "structures": "The lowest few forms of each molecule and the lowest path's saddles were relaxed in ωB97X-D3(BJ), in def2-TZVP with def2-SVP on C and H. So were that path's intermediates, and the reactants' complex and the deepest one where the potential binds them by over 34 kJ/mol, in one whole spin. That functional also gave the harmonic vibrations (by finite differences), the dipoles, the Mayer bond orders and the Hirshfeld charges, whose free atoms are spherical, spin-restricted Hartree–Fock ones.", "energies": "Single points on those structures in def2-TZVPD, with no counterpoise correction. ωB97M-V is the main method, and each molecule has the spin that is lowest in it. Open shells are unrestricted, and so is a singlet saddle, pair's complex or molecule with a partly filled d shell, where ωB97X-D3(BJ) finds that lower. Those states were tested for stability only in that functional, from which the others start. The d⁰ molecules of Cr, Ru and Os were tested too, unless a doubt says otherwise, but are taken as open shells only where all four functionals prefer that by 8 kJ/mol or more, since exact exchange favours it. Other singlet molecules are restricted and untested. r²SCAN has no exact exchange, and usually puts barriers too low. Spin–orbit coupling is left out, but for the levels of free O, OH and halogen atoms, which are from separate first-order PBE0 runs in our DFT code.", "CCSD(T)": "On restricted Hartree–Fock orbitals with a frozen core, in def2-TZVPP, plus MP2's change on going to def2-QZVPP. It isn't extrapolated to a complete basis. Transition metals' outer s and p shells, and the d shells of Ga to Br and In to I, are correlated in these valence bases with no counterpoise correction, which overbinds their saddles and complexes (by up to 26 kJ/mol, or 39%, in a few tests in MP2).", "thermal_terms": "Ideal gases at 1 bar, of rigid rotors with unscaled harmonic vibrations, each in one conformer. The entropy of modes under about 100 cm⁻¹ is damped by Grimme's formula. All the methods share these terms.", "rates": "Transition-state theory from the free reactants over each saddle, with Eckart's tunnelling. That is in series with their meeting, as hard spheres 5 Å across, and with the products' parting, by detailed balance with such a meeting (or for a single product, with its falling apart at kT/h). They're forward rates, in the limit of high pressure, with any complex in a steady state. An error of 10 kJ/mol changes one eightfold at 300 °C. The shared entropies' error can be tenfold too, and isn't in the spread."}, "known_errors": ["Against measurements on small molecules, ωB97M-V missed three of our five marks. Its reaction enthalpies are off by 7 kJ/mol on average (8%) in 27 cases with no transition metal, which passed, and by 20 (24%) in 14 with one, which missed. Its 16 rates of abstraction are off threefold on average, which passed. Its 12 other rates are off twentyfold, and their changes between like cases by 106%, which missed. The worst are its only two of transition metals: Ti(NMe2)4 with NH3 is ten million times too slow, for no known reason, and Fe(CO)4 with H2, which changes spin, 20,000 times too fast. Its 20 activation energies are off by 7 kJ/mol (42%), which missed. In that order CCSD(T), which lacks that Ti case, is off by 6%, 16%, elevenfold, eightfold and 21%. Four more cases have no calculated rate. Nearly all the rates are of silanes and germanes, and none is of Mo, W, Ru, Rh or Ir, nor of an exchange between centres, a silylation, an addition to an oxo or a transfer of O.", "In 47 random cases with a rate, most of them small, a separate search from other random starts gave one over ten times higher in 1 (2%), by 300,000 times, and over ten times lower in 2.", "DFT refines only the potential's lowest saddle for a stage, unless that fails. "], "molecules": {"PtH2(MeCp)(CH3)": {"spin": "singlet", "reacting_bonds": ["Pt–C 2.06 Å, order 0.91"], "charges_e": ["Pt +0.34"], "dipole_D": 2.11, "symmetry_number": 1}, "SiH4": {"spin": "singlet", "reacting_bonds": ["Si–H 1.48 Å, order 0.96"], "charges_e": ["Si +0.29"], "dipole_D": 0.0, "symmetry_number": 12}, "PtH3(MeCp)": {"spin": "singlet", "reacting_bonds": ["Pt–H 1.55 Å, order 0.88"], "charges_e": ["Pt +0.25"], "dipole_D": 2.4, "symmetry_number": 1}, "SiH3CH3": {"spin": "singlet", "reacting_bonds": ["Si–C 1.87 Å, order 1.10"], "charges_e": ["Si +0.31"], "dipole_D": 0.83, "symmetry_number": 3}}, "reaction_enthalpy_at_298_K_kJ_mol": {"ωB97M-V": -65.8, "PW6B95-D3(BJ)": -61.5, "PBE0-D3(BJ)": -64.8, "r²SCAN-D4": -63.7, "CCSD(T)": -59.7, "range": "6.1 kJ/mol, 10% of their mean size", "signs": "agree"}, "of_which_zero_point_kJ_mol": 2.0, "reaction_entropy_at_298_K_J_mol_K": 17.1, "ωB97M-V_reaction_free_energy_at_1_bar_kJ_mol": {"100 °C": -72.5, "200 °C": -74.7, "300 °C": -77.0, "400 °C": -79.3}, "paths": [{"whole_spin": "singlet", "tries": 280, "path": "The lowest found. A lower one may exist.", "another_search": "Those tries were in two searches, of which the other found no path.", "stages": [{"saddle_between": "the reactants' complex and the products' complex, by descents on the potential, whose saddle is like this one", "imaginary_mode_cm-1": "298i", "enthalpy_over_the_free_reactants_at_298_K_kJ_mol": {"ωB97M-V": 196.8, "PW6B95-D3(BJ)": 191.4, "PBE0-D3(BJ)": 173.9, "r²SCAN-D4": 167.1, "range": "29.7 kJ/mol, 16% of their mean size", "signs": "agree"}, "of_which_zero_point_kJ_mol": 3.1, "entropy_at_298_K_J_mol_K": -150.5, "parting": ["Pt–C 2.29 Å, order 0.39", "Si–H 2.07 Å, order 0.28"], "forming": ["Pt–H 1.65 Å, order 0.61", "Si–C 2.13 Å, order 0.66"], "other_bonds_between_the_two": ["Pt–Si 2.46 Å, order 0.47"], "charge_on_the_first_reactants_atoms_e": 0.13, "structure_Å": "Pt 0.00 0.00 0.00; C 0.24 -2.22 -0.52; H 1.22 -1.92 -0.93; H -0.40 -2.57 -1.33; H 0.49 -3.07 0.14; C -3.77 1.96 1.36; H -4.18 2.82 1.92; H -3.95 1.06 1.97; H -4.32 1.85 0.41; C -2.30 2.12 1.13; C -1.34 2.46 2.18; H -1.60 2.64 3.23; C -0.09 2.45 1.65; H 0.85 2.62 2.18; C -0.17 2.06 0.21; H 0.47 2.60 -0.50; C -1.62 1.96 -0.05; H -2.07 1.80 -1.03; H 1.52 -0.01 0.10; H 0.16 0.31 -1.59; Si -1.12 -1.90 1.09; H -1.86 -3.07 0.51; H -2.26 -0.95 1.32; H -0.01 -0.25 1.63; H -0.52 -2.40 2.34"}]}], "rates": {"°C": [100, 200, 300, 400], "log10_rate_constant_cm3_per_molecule_and_s": {"ωB97M-V": [-41.8, -35.9, -31.9, -29.1], "PW6B95-D3(BJ)": [-41.1, -35.3, -31.4, -28.7], "PBE0-D3(BJ)": [-38.6, -33.3, -29.8, -27.4], "r²SCAN-D4": [-37.7, -32.6, -29.2, -26.8], "range": [4.1, 3.3, 2.7, 2.3]}, "ωB97M-V_log10_chance_per_collision": [-32.4, -26.5, -22.6, -19.9], "ωB97M-V_limited_at_300_°C_by": "a saddle", "ωB97M-V_tunnelling_factor_at_the_highest_saddle": [1.1, 1.0, 1.0, 1.0]}, "doubts": ["Some of these results are doubtful; see the notes after them."], "notes_on_the_results": {"doubts": ["Only one of the two searches found the lowest saddle, and it found no other near it. So this pair's saddles are easily missed, and a far lower one may exist."]}, "run_times": ["search over shapes, conformers and spins, with the learned potential OrbMol-v2, 4 runs (5 to 20 atoms): 13 to 82 s each on 4 vCPUs (Intel Xeon).", "ωB97X-D3(BJ) relaxations and vibrations, and single points in four functionals, in PySCF, 2 runs (17 to 20 atoms): 1,344 to 2,024 s each on 8 vCPUs (AMD EPYC).", "ωB97X-D3(BJ) relaxations and vibrations, and single points in four functionals, in PySCF, 2 runs (5 to 8 atoms): 24 to 72 s each on 4 vCPUs (AMD EPYC).", "search for a reaction's path, with the learned potential OrbMol-v2, 2 runs (25 atoms): 1,356 to 2,166 s each on 16 vCPUs (AMD EPYC, Intel Xeon).", "ωB97X-D3(BJ) saddle search and vibrations, and single points in four functionals, in PySCF (25 atoms): 3,501 s on 8 vCPUs (AMD EPYC).", "CCSD(T) in a triple-zeta basis, and MP2 in that and a quadruple-zeta one, in PySCF, 2 runs (17 to 20 atoms): 3,947 to 4,387 s each on 32 vCPUs (AMD EPYC, Intel Xeon).", "CCSD(T) in a triple-zeta basis, and MP2 in that and a quadruple-zeta one, in PySCF, 2 runs (5 to 8 atoms): 38 to 39 s each on 4 vCPUs (AMD EPYC)."]}